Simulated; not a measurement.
{"series": "Paramagnetic pairs with Nb on a site of Zr in monoclinic ZrO₂, at the charge 0", "what_changes": "its partner (a small v is a vacancy)", "about": "These values are gathered from the members' own records, and the series may have further members that aren't given here. A pair of members is compared in the methods that have both. The methods disagree on it if two put it in opposite orders, each by more than any stated margin, and it's otherwise too close to tell if one is within that margin. Signs are counted likewise. A percentage is null where the mean size is within the margin. Agreement between methods doesn't show that they're right.", "quantities": [{"quantity": "the principal hyperfine coupling of ¹⁷O, for the shell and along the axis where it's largest in HSE06, in MHz", "methods_and_checks": ["These are calculated by DFT in VASP, in HSE06, a dielectric-dependent PBE0, r²SCAN and PBEsol, all at HSE06's static structure, with no spin–orbit coupling. Even in the hybrids, a small isotropic part can be off by tens of per cent or more for that reason, as each record's tests on radicals show. Each cell has one k-point. For the same spin density a coupling goes as 1/S. Against measured couplings, HSE06's median error in size was 7% for nuclei other than transition-metal guests' own, which passed our check, and 39% for those, which missed it: d³ and d⁵ ions were too small, and the d⁷ and d⁸ ions of Co, Ni and Cu too large."], "members": [{"member": "C_O, S = 1/2", "note": "on site 1 of O's 2 kinds (4 Zr at a mean 2.21 Å in the crystal); a small coupling of Zr is rough; never the lowest charge", "HSE06": -45.7, "DD-PBE0": -44.9, "r²SCAN": -48.1, "PBEsol": -40.8}, {"member": "Ca_Zr, S = 1/2", "note": "a small coupling of Zr is rough; never the lowest charge", "HSE06": -238.0, "DD-PBE0": -231.0, "r²SCAN": -259.0, "PBEsol": -186.0}, {"member": "Cl_O, S = 1", "note": "on site 2 of O's 2 kinds (3 Zr at a mean 2.09 Å in the crystal); a small coupling of Zr is rough; the PAW file's error in its metal's a is large", "HSE06": -5.63, "DD-PBE0": -5.63, "r²SCAN": -8.8, "PBEsol": -4.95}, {"member": "F_O, S = 1", "note": "on site 2 of O's 2 kinds (3 Zr at a mean 2.09 Å in the crystal); a small coupling of Zr is rough; the PAW file's error in its metal's a is large", "HSE06": 5.39, "DD-PBE0": 5.25, "r²SCAN": 1.8, "PBEsol": 5.74}, {"member": "Ge_Zr, S = 1/2", "note": "a small coupling of Zr is rough; never the lowest charge", "HSE06": -94.3, "DD-PBE0": -93.4, "r²SCAN": -93.3, "PBEsol": -85.3}, {"member": "Hf_Zr, S = 1/2", "note": "a small coupling of Zr is rough; the PAW file's error in its metal's a is large", "HSE06": 9.6, "DD-PBE0": 9.39, "r²SCAN": 6.48, "PBEsol": 8.9}, {"member": "Mg_Zr, S = 1/2", "note": "a small coupling of Zr is rough; never the lowest charge", "HSE06": -299.0, "DD-PBE0": -291.0, "r²SCAN": -326.0, "PBEsol": -205.0}, {"member": "O_i, S = 1/2", "note": "a small coupling of Zr is rough; never the lowest charge", "HSE06": -249.0, "DD-PBE0": -241.0, "r²SCAN": -271.0, "PBEsol": -203.0}, {"member": "Si_Zr, S = 1/2", "note": "a small coupling of Zr is rough; the PAW file's error in its metal's a is large", "HSE06": 9.44, "DD-PBE0": 9.26, "r²SCAN": 5.7, "PBEsol": 8.67}, {"member": "Sr_Zr, S = 1/2", "note": "a small coupling of Zr is rough; never the lowest charge", "HSE06": -231.0, "DD-PBE0": -224.0, "r²SCAN": -249.0, "PBEsol": -185.0}, {"member": "v_O, S = 1/2", "note": "on site 1 of O's 2 kinds (4 Zr at a mean 2.21 Å in the crystal); a small coupling of Zr is rough; the PAW file's error in its metal's a is large", "HSE06": -7.74, "DD-PBE0": -7.69, "r²SCAN": -11.9, "PBEsol": -5.55}], "agreement": {"margin": 1.0, "all methods": {"on_each_member's_sign": {"agree": 11, "disagree": 0}, "on_each_pair's_order": {"agree": 52, "disagree": 0, "too_close_to_tell": 3}}, "DD-PBE0 against HSE06": {"on_each_member's_sign": {"agree": 11, "disagree": 0}, "on_each_pair's_order": {"agree": 54, "disagree": 0, "too_close_to_tell": 1}, "mean_difference": 2.84, "mean_absolute_difference_as_percent_of_the_mean_size": 2.7, "mean_absolute_difference_in_changes_between_members_as_percent_of_their_mean_size": 2.9}, "r²SCAN against HSE06": {"on_each_member's_sign": {"agree": 11, "disagree": 0}, "on_each_pair's_order": {"agree": 54, "disagree": 0, "too_close_to_tell": 1}, "mean_difference": -9.74, "mean_absolute_difference_as_percent_of_the_mean_size": 9.1, "mean_absolute_difference_in_changes_between_members_as_percent_of_their_mean_size": 7.9}, "PBEsol against HSE06": {"on_each_member's_sign": {"agree": 11, "disagree": 0}, "on_each_pair's_order": {"agree": 52, "disagree": 0, "too_close_to_tell": 3}, "mean_difference": 23.1, "mean_absolute_difference_as_percent_of_the_mean_size": 21.5, "mean_absolute_difference_in_changes_between_members_as_percent_of_their_mean_size": 23.9}}}, {"quantity": "the principal hyperfine coupling of ⁹¹Zr, for the shell and along the axis where it's largest in HSE06, in MHz", "methods_and_checks": ["These are calculated by DFT in VASP, in HSE06, a dielectric-dependent PBE0, r²SCAN and PBEsol, all at HSE06's static structure, with no spin–orbit coupling. Even in the hybrids, a small isotropic part can be off by tens of per cent or more for that reason, as each record's tests on radicals show. Each cell has one k-point. For the same spin density a coupling goes as 1/S. Against measured couplings, HSE06's median error in size was 7% for nuclei other than transition-metal guests' own, which passed our check, and 39% for those, which missed it: d³ and d⁵ ions were too small, and the d⁷ and d⁸ ions of Co, Ni and Cu too large."], "members": [{"member": "C_O, S = 1/2", "note": "on site 1 of O's 2 kinds (4 Zr at a mean 2.21 Å in the crystal); a small coupling of Zr is rough; never the lowest charge", "HSE06": -77.4, "DD-PBE0": -75.0, "r²SCAN": -74.3, "PBEsol": -62.8}, {"member": "Ca_Zr, S = 1/2", "note": "a small coupling of Zr is rough; never the lowest charge", "HSE06": 18.1, "DD-PBE0": 17.1, "r²SCAN": 15.3, "PBEsol": 13.2}, {"member": "Cl_O, S = 1", "note": "on site 2 of O's 2 kinds (3 Zr at a mean 2.09 Å in the crystal); a small coupling of Zr is rough; the PAW file's error in its metal's a is large", "HSE06": -4.99, "DD-PBE0": -5.04, "r²SCAN": -4.77, "PBEsol": -6.26}, {"member": "F_O, S = 1", "note": "on site 2 of O's 2 kinds (3 Zr at a mean 2.09 Å in the crystal); a small coupling of Zr is rough; the PAW file's error in its metal's a is large", "HSE06": -4.37, "DD-PBE0": -4.38, "r²SCAN": -3.81, "PBEsol": -5.55}, {"member": "Ge_Zr, S = 1/2", "note": "a small coupling of Zr is rough; never the lowest charge", "HSE06": -10.1, "DD-PBE0": -9.64, "r²SCAN": -8.83, "PBEsol": -9.18}, {"member": "Hf_Zr, S = 1/2", "note": "a small coupling of Zr is rough; the PAW file's error in its metal's a is large", "HSE06": -13.6, "DD-PBE0": -13.9, "r²SCAN": -12.0, "PBEsol": -15.3}, {"member": "Mg_Zr, S = 1/2", "note": "a small coupling of Zr is rough; never the lowest charge", "HSE06": 12.5, "DD-PBE0": 12.8, "r²SCAN": 12.0, "PBEsol": 9.58}, {"member": "O_i, S = 1/2", "note": "a small coupling of Zr is rough; never the lowest charge", "HSE06": 17.9, "DD-PBE0": 15.8, "r²SCAN": 15.1, "PBEsol": 12.9}, {"member": "Si_Zr, S = 1/2", "note": "a small coupling of Zr is rough; the PAW file's error in its metal's a is large", "HSE06": -7.16, "DD-PBE0": -7.16, "r²SCAN": -6.52, "PBEsol": -8.98}, {"member": "Sr_Zr, S = 1/2", "note": "a small coupling of Zr is rough; never the lowest charge", "HSE06": 16.8, "DD-PBE0": 16.4, "r²SCAN": 14.1, "PBEsol": 11.7}, {"member": "v_O, S = 1/2", "note": "on site 1 of O's 2 kinds (4 Zr at a mean 2.21 Å in the crystal); a small coupling of Zr is rough; the PAW file's error in its metal's a is large", "HSE06": 17.0, "DD-PBE0": 15.9, "r²SCAN": 18.5, "PBEsol": 13.5}], "agreement": {"margin": 1.0, "all methods": {"on_each_member's_sign": {"agree": 11, "disagree": 0}, "on_each_pair's_order": {"agree": 47, "disagree": 1, "too_close_to_tell": 7}}, "DD-PBE0 against HSE06": {"on_each_member's_sign": {"agree": 11, "disagree": 0}, "on_each_pair's_order": {"agree": 49, "disagree": 0, "too_close_to_tell": 6}, "mean_difference": -0.164, "mean_absolute_difference_as_percent_of_the_mean_size": 4.1, "mean_absolute_difference_in_changes_between_members_as_percent_of_their_mean_size": 4.5}, "r²SCAN against HSE06": {"on_each_member's_sign": {"agree": 11, "disagree": 0}, "on_each_pair's_order": {"agree": 49, "disagree": 1, "too_close_to_tell": 5}, "mean_difference": 0.00818, "mean_absolute_difference_as_percent_of_the_mean_size": 8.8, "mean_absolute_difference_in_changes_between_members_as_percent_of_their_mean_size": 8.5}, "PBEsol against HSE06": {"on_each_member's_sign": {"agree": 11, "disagree": 0}, "on_each_pair's_order": {"agree": 49, "disagree": 0, "too_close_to_tell": 6}, "mean_difference": -1.08, "mean_absolute_difference_as_percent_of_the_mean_size": 21.5, "mean_absolute_difference_in_changes_between_members_as_percent_of_their_mean_size": 18.5}}}]}